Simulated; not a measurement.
{"series": "Competing phases: a (110) superlattice of perovskite SrTiO₃ and CaTiO₃, stress-free", "what_changes": "the number of planes of each", "about": "These values are gathered from the members' own records, and the series may have further members that aren't given here. A pair of members is compared in the methods that have both. The methods disagree on it if two put it in opposite orders, each by more than any stated margin, and it's otherwise too close to tell if one is within that margin. Signs are counted likewise. A percentage is null where the mean size is within the margin. Agreement between methods doesn't show that they're right.", "quantities": [{"quantity": "its energy over the compounds into which it could split, in meV per formula unit", "methods_and_checks": ["DFT in VASP at 0 K, in small ordered cells, from structures that the learned potential PET-MAD proposed. Each functional has its own relaxations, but for HSE06, which is on the r²SCAN+rVV10 structures. For such cells it has no check against measurements."], "members": [{"member": "3 and 1", "r²SCAN+rVV10": 47.8, "PBEsol": 39.7, "LDA": 46.9, "HSE06": 43.6}, {"member": "1 and 1", "r²SCAN+rVV10": 47.2, "PBEsol": 35.3, "LDA": 45.7, "HSE06": 39.3}, {"member": "2 and 2", "r²SCAN+rVV10": 64.0, "PBEsol": 55.7, "LDA": 61.1, "HSE06": 58.9}, {"member": "1 and 3", "r²SCAN+rVV10": 48.9, "PBEsol": 42.1, "LDA": 54.8, "HSE06": 38.2}], "agreement": {"margin": 1.5, "all methods": {"on_each_member's_sign": {"agree": 4, "disagree": 0}, "on_each_pair's_order": {"agree": 3, "disagree": 1, "too_close_to_tell": 2}}, "PBEsol against r²SCAN+rVV10": {"on_each_member's_sign": {"agree": 4, "disagree": 0}, "on_each_pair's_order": {"agree": 4, "disagree": 0, "too_close_to_tell": 2}, "mean_difference": -8.77, "mean_absolute_difference_as_percent_of_the_mean_size": 16.9, "mean_absolute_difference_in_changes_between_members_as_percent_of_their_mean_size": 30.1}, "LDA against r²SCAN+rVV10": {"on_each_member's_sign": {"agree": 4, "disagree": 0}, "on_each_pair's_order": {"agree": 4, "disagree": 0, "too_close_to_tell": 2}, "mean_difference": 0.15, "mean_absolute_difference_as_percent_of_the_mean_size": 5.4, "mean_absolute_difference_in_changes_between_members_as_percent_of_their_mean_size": 52.4}, "HSE06 against r²SCAN+rVV10": {"on_each_member's_sign": {"agree": 4, "disagree": 0}, "on_each_pair's_order": {"agree": 3, "disagree": 0, "too_close_to_tell": 3}, "mean_difference": -6.97, "mean_absolute_difference_as_percent_of_the_mean_size": 13.4, "mean_absolute_difference_in_changes_between_members_as_percent_of_their_mean_size": 43.3}}}]}